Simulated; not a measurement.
{"formula": "MnTi5Te10", "space_group": "P-1", "property": "Bader charges", "method": {"name": "r²SCAN+rVV10, with Bader's analysis of the density", "program": "our DFT code", "known_error": "In our tests on over 100 crystals, our DFT code's and VASP's mean charges of an element differed by 0.01 e in the median, and by about 0.3 e at most, in perchlorates, where our DFT code's match a calculation with all the electrons."}, "notes": ["Sites are numbered by element in the order of the structure's list, and are given only where an element's atoms differ by 0.05 e or more.", "A Bader charge is not an oxidation state: in a salt it's usually smaller, and in an alloy it also counts how the atoms share the space.", "Our own script averages the atoms' charges, and gives any maximum of the density on a bond between two like atoms of a non-metal or metalloid to those atoms.", "Electrons between the atoms, as in an electride, count as an atom's unless the density has a maximum there.", "The values leave out spin–orbit coupling.", "The remaining notes are on the crystal's structure and ground state.", "r²SCAN+rVV10 can give a metal moments that are too large, or that the real one lacks, and can choose the wrong order."], "caution": "The crystal's structure or ground state is in some doubt; see the notes after the results.", "values": {"mean_charges_e": {"Mn": 0.93, "Ti": 1.46, "Te": -0.82}, "charges_of_unlike_sites_e": {"Te1": -0.86, "Te2": -0.77, "Te3": -0.86, "Te4": -0.87, "Te5": -0.77}, "mean_basin_volumes_Å3": {"Mn": 12.8, "Ti": 11.1, "Te": 35.2}}, "structure": {"cell": {"a": 6.66, "b": 7.637, "c": 9.346, "alpha": 107.53, "beta": 110.6, "gamma": 90.29}, "sites": [["Mn", "1a", 0, 0, 0], ["Ti", "1e", 0.5, 0.5, 0], ["Ti", "2i", 0.0928, 0.7074, 0.2001], ["Ti", "2i", 0.3122, 0.1019, 0.6006], ["Te", "2i", 0.0196, 0.9396, 0.6939], ["Te", "2i", 0.1848, 0.4495, 0.6987], ["Te", "2i", 0.2221, 0.3557, 0.1097], ["Te", "2i", 0.3884, 0.853, 0.0962], ["Te", "2i", 0.4127, 0.7455, 0.5002]], "relaxed_in": "r²SCAN+rVV10", "starting_structure": "a guess, made by putting other elements into another crystal's structure, and relaxing or resizing it with learned potentials"}, "ground_state": {"method": "r²SCAN+rVV10", "program": "our DFT code", "energy_above_hull_meV_per_atom": 6, "magnetic_order": "ferrimagnetic", "kind_of_order_is_decided_in_this_method": false}, "notes_on_the_results": {"notes": ["The remaining notes are on the crystal's structure and ground state.", "The magnetic order is undecided, since the lowest states are too close to rank with confidence."]}, "run_times": {"this_property": ["Our DFT code, r²SCAN+rVV10 single point with Bader charges (16 atoms, 512 k-points, spin-polarised): 8.3 min on 16 vCPUs (AMD EPYC)."]}}